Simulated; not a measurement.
{"subject": "Diffusion of C as an interstitial along the coincidence interface of tetragonal MoSi2(110) with two sheets of graphene", "series": ["Interstitials diffusing along the coincidence interface of tetragonal MoSi2(110) with two sheets of graphene, in which the moving element changes", "Diffusion of C as an interstitial along interfaces of MoSi2 (C11b), in which the liner or cap changes"], "method": "Plane-wave PAW r²SCAN+rVV10, at a cutoff of 450 eV, with no spin–orbit coupling, zero-point energy, tunnelling or entropy. The periodic cell has 124 sites and one defect, 9.0 Å from its images. Its size is fixed, as are the atoms at its second interface, 14.6 Å away through the MoSi2 and 6.7 Å on the other side. The sheets were kept from sliding as a whole. The perfect crystal's cell has 81 sites, and meshes that are about as dense. The perfect crystal's lowest form, and another that our calculation of its segregation found, were also relaxed in r²SCAN in a cell of 432 sites, where that method puts the other one lower. That changes its lowest energy by -0.12 eV in r²SCAN, -0.03 eV in RPBE and -0.03 eV in rev-vdW-DF2, and the segregation energies count from there. r²SCAN+rVV10 takes r²SCAN's change. RPBE+D4 takes RPBE's change. The perfect crystal's barriers are still the smaller cell's. A learned potential proposed the defect's forms and the hops between them, some of several atoms at once, from 4.5 Å into the MoSi2, where heights are negative, to 1.0 Å beyond the interface. The guest wasn't tried on the sites of the C or inside that, where it may lie lower. An optimiser of ours then relaxed on r²SCAN+rVV10's forces the forms that might be lowest, and the forms and saddles of the lowest routes, aiming at 0.03 eV/Å, on 6 k-points and with a Gaussian smearing of 0.25 eV. Those runs had no spin. Hops in which atoms pass from site to site in a ring round the cell, or that take an antisite about half its width from the rest of the defect, were left out. Each relaxed hop was traced from end to end, in steps that move no atom by more than about 1 Å, so a short one may have no points but its ends and its top. No frequencies were calculated. Each energy is a single point on 36 k-points, with a search for lower electronic states, extrapolated from a smearing of 0.15 eV. There the program solves a few k-points and interpolates to the rest, and the search's trials take a coarser mesh. The other methods are such single points on r²SCAN+rVV10's deciding structures, on 36 k-points, scaled to their own volume of MoSi2: rev-vdW-DF2 (390 eV, lengths × 1.0065) and RPBE+D4 (390 eV, lengths × 0.9919). Lengths, charges and moments are r²SCAN+rVV10's. A route is a chain of hops that carries C on without end, at least partly along the named direction, and its migration barrier is its highest point over that defect's lowest form. Each migration barrier counts from the lowest state in its own cell, so where the interface binds the mover it can have a higher one than the crystal and still carry more.", "known_errors": "In random cases without a gap, a second search, twice as hard and on another potential, changed the easiest direction's value by 0.03 eV on average (2% of the mean value), and by over 0.1 eV in 4 of 32, and the other direction's by 0.02 eV on average (1% of the mean value), and by over 0.1 eV in 3 of 32. In tests, mostly of metals' grain boundaries, a new search in a cell of about twice the area changed the easiest direction's value by 0.15 eV on average (8% of the mean value), and by over 0.1 eV in 7 of 12, and the other direction's by 0.13 eV on average (6% of the mean value), and by over 0.1 eV in 3 of 11. One ordered boundary or interface at 0 K isn't a real one, which is more disordered and has many routes. In MoSi2 and WSi2 a defect's energy can converge slowly with the cell's size. So a weak binding's sign may differ at a lower coverage. ", "lab_check": "This sort missed its lab check, of activation energies along wires' interfaces. Differences between liners or caps were off by 0.39 eV, or 128% of their measured size. Real liners and caps are often amorphous, and ours are crystals.", "clean_interface": {"method": "r²SCAN+rVV10", "surface_cells_of_wire_and_partner": [4, 13], "angle_between_their_shortest_lattice_vectors_deg": 13.9, "wire_strain_percent": 0, "partner_principal_strains_percent": [2.1, 1.8], "wire_thickness_A": 14.6, "partner_thickness_A": 6.7, "wire_atoms_in_a_full_layer": 12, "wire_atoms_added_at_the_interface": 0, "wires_outer_layers": [{"atoms": 12, "spacing_from_the_partners_first_layer_A": 3.38}], "pairs_across_the_interface": {"Mo-C": {"shortest_A": 3.4}, "Si-C": {"shortest_A": 3.37}}, "work_of_separation_J_m2": 0.48, "work_of_parting_one_layer_within_the_wire_J_m2": 4.67, "found_by": "learned potentials' searches over translations and the number of the wire's formula units, with the lowest forms relaxed in r²SCAN+rVV10. The orientation and termination were chosen, and the interface was kept sharp."}, "doubts": ["Some of these results are doubtful; see the notes after them."], "in_the_perfect_crystal": [{"defect": "C as an interstitial", "searched": {"PET-MAD": {"starts": 30, "forms": 4, "paths": 110}, "r²SCAN+rVV10": {"forms": 4, "paths": 7, "further_tops_looked_at": 15}}, "forms": [{"form": "A", "C": {"neighbours_A": {"Si": [1.84, 1.84, 1.96, 2.37], "Mo": [2.04, 2.18]}, "next_atom_beyond_those_A": 3.06, "Voronoi_volume_A3": 8.3, "Bader_charge_e": -2.57}, "over_the_lowest_form_eV": {"r²SCAN+rVV10": 0.0}}, {"form": "B", "C": {"neighbours_A": {"Si": [1.7, 1.7]}, "next_atom_beyond_those_A": 2.22, "Voronoi_volume_A3": 8.7, "Bader_charge_e": -2.59}, "over_the_lowest_form_eV": {"r²SCAN+rVV10": 0.06}}, {"form": "C", "C": {"neighbours_A": {"Si": [1.95, 1.95, 1.95, 1.95]}, "next_atom_beyond_those_A": 2.53, "Voronoi_volume_A3": 8.8, "Bader_charge_e": -2.69}, "over_the_lowest_form_eV": {"r²SCAN+rVV10": 0.34}}], "main_hops": [{"hop": 1, "between_forms": ["C", "A"], "atoms_that_move_A": [["C", 0.73]], "C_at_the_top": {"neighbours_A": {"Si": [1.95, 1.95, 1.95, 1.95]}, "next_atom_beyond_those_A": 2.53, "Voronoi_volume_A3": 8.8, "Bader_charge_e": -2.69}, "top": "Its higher end, as no barrier was found between the two.", "top_over_its_two_ends_eV": {"r²SCAN+rVV10": [0.0, 0.34]}, "top_over_the_lowest_form_eV": {"r²SCAN+rVV10": 0.34}}, {"hop": 2, "between_forms": ["A", "A"], "atoms_that_move_A": [["C", 2.49]], "C_at_the_top": {"neighbours_A": {"Si": [1.81, 1.92], "Mo": [2.0, 2.0]}, "next_atom_beyond_those_A": 2.47, "Voronoi_volume_A3": 8.7, "Bader_charge_e": -2.14}, "top_over_its_two_ends_eV": {"r²SCAN+rVV10": [0.53, 0.53]}, "top_over_the_lowest_form_eV": {"r²SCAN+rVV10": 0.53}}], "lowest_route_in_any_direction": {"hops_in_a_repeat": 6, "repeat_A": 7.81, "highest_hop": 2, "migration_barrier_eV": {"r²SCAN+rVV10": 0.53, "rev-vdW-DF2": 0.38, "RPBE+D4": 0.51}}}], "at_the_interface": [{"defect": "C as an interstitial", "searched": {"PET-MAD": {"starts": 204, "forms": 73, "paths": 617}, "r²SCAN+rVV10": {"forms": 19, "paths": 17, "further_tops_looked_at": 29}}, "forms": [{"form": "A", "C": {"height_A": -0.88, "neighbours_A": {"Si": [1.77, 1.77]}, "next_atom_beyond_those_A": 2.33, "Voronoi_volume_A3": 12.7, "Bader_charge_e": -2.26}, "over_the_lowest_form_eV": {"r²SCAN+rVV10": 0.0}}, {"form": "B", "C": {"height_A": -0.88, "neighbours_A": {"Si": [1.77, 1.77]}, "next_atom_beyond_those_A": 2.33, "Voronoi_volume_A3": 12.6, "Bader_charge_e": -2.26}, "over_the_lowest_form_eV": {"r²SCAN+rVV10": 0.01}}, {"form": "C", "C": {"height_A": -0.89, "neighbours_A": {"Si": [1.77, 1.77]}, "next_atom_beyond_those_A": 2.34, "Voronoi_volume_A3": 12.7, "Bader_charge_e": -2.26}, "over_the_lowest_form_eV": {"r²SCAN+rVV10": 0.02}}, {"form": "D", "C": {"height_A": -0.88, "neighbours_A": {"Si": [1.77, 1.77]}, "next_atom_beyond_those_A": 2.34, "Voronoi_volume_A3": 12.6, "Bader_charge_e": -2.26}, "over_the_lowest_form_eV": {"r²SCAN+rVV10": 0.02}}, {"form": "E", "C": {"height_A": -0.9, "neighbours_A": {"Si": [1.77, 1.77]}, "next_atom_beyond_those_A": 2.33, "Voronoi_volume_A3": 12.7, "Bader_charge_e": -2.27}, "over_the_lowest_form_eV": {"r²SCAN+rVV10": 0.04}}, {"form": "F", "C": {"height_A": -0.42, "neighbours_A": {"C": [1.59], "Si": [1.85, 1.86]}, "next_atom_beyond_those_A": 2.46, "Voronoi_volume_A3": 10.3, "Bader_charge_e": -1.79}, "over_the_lowest_form_eV": {"r²SCAN+rVV10": 0.38}}, {"form": "G", "C": {"height_A": -1.1, "neighbours_A": {"Si": [1.74, 1.74]}, "next_atom_beyond_those_A": 2.34, "Voronoi_volume_A3": 12.2, "Bader_charge_e": -2.38}, "over_the_lowest_form_eV": {"r²SCAN+rVV10": 0.55}}, {"form": "H", "C": {"height_A": -0.35, "neighbours_A": {"C": [1.63], "Si": [1.87, 1.93]}, "next_atom_beyond_those_A": 2.17, "Voronoi_volume_A3": 10.3, "Bader_charge_e": -1.71}, "over_the_lowest_form_eV": {"r²SCAN+rVV10": 1.58}}], "main_hops": [{"hop": 1, "between_forms": ["D", "F"], "atoms_that_move_A": [["C", 2.26]], "C_at_the_top": {"height_A": -0.68, "neighbours_A": {"Si": [1.79], "Mo": [1.88]}, "next_atom_beyond_those_A": 2.44, "Voronoi_volume_A3": 13.0, "Bader_charge_e": -1.46}, "top_over_its_two_ends_eV": {"r²SCAN+rVV10": [1.58, 1.22]}, "top_over_the_lowest_form_eV": {"r²SCAN+rVV10": 1.6}}, {"hop": 2, "between_forms": ["G", "C"], "atoms_that_move_A": [["C", 2.26]], "C_at_the_top": {"height_A": -0.67, "neighbours_A": {"Si": [1.79], "Mo": [1.88]}, "next_atom_beyond_those_A": 2.44, "Voronoi_volume_A3": 13.2, "Bader_charge_e": -1.46}, "top_over_its_two_ends_eV": {"r²SCAN+rVV10": [1.06, 1.59]}, "top_over_the_lowest_form_eV": {"r²SCAN+rVV10": 1.61}}, {"hop": 3, "between_forms": ["H", "F"], "atoms_that_move_A": [["C", 1.0]], "C_at_the_top": {"height_A": -0.42, "neighbours_A": {"Si": [1.86, 1.91], "C": [1.86, 2.33], "Mo": [2.16]}, "next_atom_beyond_those_A": 2.7, "Voronoi_volume_A3": 10.9, "Bader_charge_e": -1.78}, "top_over_its_two_ends_eV": {"r²SCAN+rVV10": [0.03, 1.23]}, "top_over_the_lowest_form_eV": {"r²SCAN+rVV10": 1.62}}, {"hop": 4, "between_forms": ["G", "D"], "atoms_that_move_A": [["C", 2.27]], "C_at_the_top": {"height_A": -0.68, "neighbours_A": {"Si": [1.79], "Mo": [1.88]}, "next_atom_beyond_those_A": 2.45, "Voronoi_volume_A3": 13.1, "Bader_charge_e": -1.47}, "top_over_its_two_ends_eV": {"r²SCAN+rVV10": [1.11, 1.63]}, "top_over_the_lowest_form_eV": {"r²SCAN+rVV10": 1.65}}], "lowest_route_along_[-111]": {"hops_in_a_repeat": 5, "repeat_A": {"[-111]": 4.49, "the normal to [-111]": 7.82}, "highest_hop": 4, "migration_barrier_eV": {"r²SCAN+rVV10": 1.65, "rev-vdW-DF2": 1.41, "RPBE+D4": 1.51}}, "lowest_route_along_the_normal_to_[-111]": {"hops_in_a_repeat": 5, "repeat_A": {"[-111]": 4.49, "the normal to [-111]": 7.82}, "highest_hop": 4, "migration_barrier_eV": {"r²SCAN+rVV10": 1.65, "rev-vdW-DF2": 1.41, "RPBE+D4": 1.51}}}], "result": {"in the perfect crystal": {"migration_barrier_eV": {"r²SCAN+rVV10": 0.53, "rev-vdW-DF2": 0.38, "RPBE+D4": 0.51}}, "along [-111]": {"migration_barrier_eV": {"r²SCAN+rVV10": 1.65, "rev-vdW-DF2": 1.41, "RPBE+D4": 1.51}}, "along the normal to [-111]": {"migration_barrier_eV": {"r²SCAN+rVV10": 1.65, "rev-vdW-DF2": 1.41, "RPBE+D4": 1.51}}, "segregation_energy_eV_negative_if_bound": {"r²SCAN+rVV10": -3.91, "rev-vdW-DF2": -3.5, "RPBE+D4": -3.61}, "easiest_top_over_the_lowest_state_in_the_perfect_crystal_eV": {"r²SCAN+rVV10": -2.26, "rev-vdW-DF2": -2.08, "RPBE+D4": -2.1}, "easiest_direction_less_the_perfect_crystal_eV": {"r²SCAN+rVV10": 1.13, "rev-vdW-DF2": 1.03, "RPBE+D4": 1.0}, "agreement": "The methods agree on the sign. In r²SCAN+rVV10, rev-vdW-DF2 and RPBE+D4 the migration barrier is higher along the interface. They span 0.13 eV, or 12% of the largest.", "with_the_segregation_energy_counted": {"about": "That difference plus the segregation energy is the change in the activation energy of the flux that this defect carries, while it's dilute and in equilibrium with the perfect crystal. A strongly bound one soon fills its sites, and then gains less. Another defect may carry more.", "easiest_direction_less_the_perfect_crystal_eV": {"r²SCAN+rVV10": -2.78, "rev-vdW-DF2": -2.46, "RPBE+D4": -2.61}, "agreement": "The methods agree on the sign. In r²SCAN+rVV10, rev-vdW-DF2 and RPBE+D4 that flux has a lower activation energy along the interface. They span 0.32 eV, or 12% of the largest."}, "log10_rates": {"about": "The common logarithm of (kT/h) exp(−E/kT), per second, with that migration barrier as E. The prefactor is assumed, and entropies and correlation are left out, so it may be off by a few powers of ten. It's for a defect that is already there.", "at_100_C": {"easiest direction": {"r²SCAN+rVV10": -9.4, "rev-vdW-DF2": -6.2, "RPBE+D4": -7.5, "spread": 3.2}, "perfect crystal": {"r²SCAN+rVV10": 5.7, "rev-vdW-DF2": 7.8, "RPBE+D4": 6.0, "spread": 2.1}}, "at_400_C": {"easiest direction": {"r²SCAN+rVV10": 0.8, "rev-vdW-DF2": 2.6, "RPBE+D4": 1.8, "spread": 1.8}, "perfect crystal": {"r²SCAN+rVV10": 9.2, "rev-vdW-DF2": 10.3, "RPBE+D4": 9.3, "spread": 1.1}}}}, "structures": {"of": "C as an interstitial, at the interface, relaxed in r²SCAN+rVV10", "cell_A": [[9.0194, 0.0, 0.0], [4.4882, 7.8234, 0.0], [0.1431, -0.2157, 21.3268]], "interface_at_z_A": 10.66, "symbols": "Mo Si Si Mo Si Si Mo Si Si Mo Si Si C C C C C C C C C C C C C C C C C C C C C C C C C C Mo Si Si Mo Si Si Mo Si Si Mo Si Si Mo Si Si Mo Si Si Mo Si Si Mo Si Si Mo Si Si Mo Si Si Mo Si Si Mo Si Si Mo Si Si Mo Si Si Mo Si Si Mo Si Si Mo Si Si Mo Si Si Mo Si Si Mo Si Si C C C C C C C C C C C C C C C C C C C C C C C C C C C", "lowest_form_A": [[5.04, 6.82, 19.1], [2.82, 0.32, 19.05], [9.53, 1.59, 19.06], [9.53, 6.83, 19.11], [7.34, 0.31, 19.06], [5.02, 1.59, 19.06], [2.79, 2.92, 19.11], [5.07, 4.23, 19.06], [11.77, 5.51, 19.04], [7.3, 2.9, 19.11], [9.58, 4.23, 19.07], [7.26, 5.5, 19.06], [2.66, 0.58, 15.69], [3.69, 1.58, 15.7], [3.34, 2.98, 15.72], [4.38, 3.99, 15.7], [4.03, 5.39, 15.7], [5.07, 6.4, 15.72], [5.08, 1.18, 15.7], [6.12, 2.18, 15.69], [5.77, 3.59, 15.69], [6.81, 4.59, 15.68], [6.46, 5.99, 15.69], [7.5, 7.0, 15.69], [7.51, 1.78, 15.69], [8.55, 2.78, 15.69], [8.2, 4.19, 15.68], [9.24, 5.19, 15.68], [8.88, 6.6, 15.71], [9.92, 7.6, 15.71], [9.94, 2.38, 15.69], [10.97, 3.39, 15.7], [10.62, 4.79, 15.68], [11.66, 5.79, 15.69], [11.31, 7.2, 15.7], [7.86, 0.38, 15.69], [0.23, -0.02, 15.7], [1.27, 0.98, 15.69], [6.17, 4.86, 21.31], [8.43, 6.18, 21.27], [6.15, 7.46, 21.27], [10.68, 4.87, 21.31], [3.92, 6.18, 21.27], [10.65, 7.46, 21.27], [3.92, 0.96, 21.31], [6.19, 2.26, 21.27], [3.9, 3.56, 21.27], [8.43, 0.95, 21.31], [1.68, 2.27, 21.27], [8.41, 3.55, 21.27], [7.16, 3.12, 2.21], [9.42, 4.43, 2.22], [7.14, 5.73, 2.22], [2.65, 3.12, 2.21], [4.91, 4.43, 2.22], [11.66, 5.73, 2.22], [9.4, 7.04, 2.22], [7.17, 0.52, 2.22], [4.9, 1.82, 2.22], [4.89, 7.04, 2.22], [2.66, 0.52, 2.22], [9.41, 1.82, 2.22], [8.29, 1.16, 4.46], [1.53, 2.48, 4.47], [8.28, 3.77, 4.47], [3.79, 1.17, 4.47], [6.04, 2.47, 4.47], [3.77, 3.77, 4.47], [10.54, 5.08, 4.46], [3.78, 6.38, 4.47], [10.52, 7.68, 4.47], [6.02, 5.07, 4.47], [8.28, 6.39, 4.48], [6.02, 7.68, 4.47], [4.9, 7.03, 6.7], [2.67, 0.52, 6.75], [9.42, 1.81, 6.73], [9.4, 7.03, 6.7], [7.19, 0.51, 6.74], [4.9, 1.81, 6.75], [2.64, 3.13, 6.71], [4.91, 4.43, 6.75], [11.65, 5.73, 6.74], [7.17, 3.11, 6.71], [9.41, 4.43, 6.73], [7.14, 5.71, 6.75], [5.97, 5.02, 8.91], [8.25, 6.44, 8.96], [6.06, 7.62, 8.96], [10.47, 5.11, 8.89], [12.8, 6.43, 8.98], [10.53, 7.64, 8.98], [3.85, 1.22, 8.9], [6.27, 2.31, 9.0], [3.54, 3.92, 9.0], [8.38, 1.13, 8.88], [1.52, 2.5, 8.99], [8.3, 3.74, 8.99], [2.66, 0.57, 12.42], [4.05, 0.17, 12.44], [3.35, 2.98, 12.48], [4.74, 2.58, 12.5], [4.04, 5.38, 12.44], [5.43, 4.98, 12.46], [5.09, 1.18, 12.47], [6.48, 0.77, 12.44], [5.78, 3.58, 12.5], [7.16, 3.18, 12.46], [6.46, 5.99, 12.43], [7.85, 5.59, 12.43], [7.51, 1.78, 12.43], [8.9, 1.37, 12.4], [8.2, 4.18, 12.43], [9.59, 3.78, 12.41], [8.89, 6.59, 12.42], [10.28, 6.19, 12.41], [9.94, 2.38, 12.41], [2.31, 1.98, 12.43], [10.63, 4.78, 12.4], [3.0, 4.38, 12.44], [11.32, 7.19, 12.43], [12.7, 6.79, 12.42], [0.24, -0.03, 12.41], [6.11, 7.39, 12.42], [4.9, 3.1, 9.78]], "top_of_the_easiest_route_A": [[5.04, 6.82, 19.1], [2.82, 0.32, 19.05], [9.53, 1.59, 19.06], [9.53, 6.83, 19.11], [7.34, 0.31, 19.06], [5.02, 1.59, 19.06], [2.79, 2.92, 19.11], [5.07, 4.23, 19.06], [11.77, 5.51, 19.04], [7.3, 2.9, 19.11], [9.58, 4.23, 19.07], [7.26, 5.5, 19.06], [2.66, 0.58, 15.69], [3.69, 1.58, 15.7], [3.34, 2.98, 15.72], [4.38, 3.99, 15.7], [4.03, 5.39, 15.7], [5.07, 6.4, 15.72], [5.08, 1.18, 15.7], [6.12, 2.18, 15.69], [5.77, 3.59, 15.69], [6.81, 4.59, 15.68], [6.46, 5.99, 15.69], [7.5, 7.0, 15.69], [7.51, 1.78, 15.69], [8.55, 2.78, 15.69], [8.2, 4.19, 15.68], [9.24, 5.19, 15.68], [8.88, 6.6, 15.71], [9.92, 7.6, 15.71], [9.94, 2.38, 15.69], [10.97, 3.39, 15.7], [10.62, 4.79, 15.68], [11.66, 5.79, 15.69], [11.31, 7.2, 15.7], [7.86, 0.38, 15.69], [0.23, -0.02, 15.7], [1.27, 0.98, 15.69], [6.16, 4.87, 21.31], [8.43, 6.18, 21.27], [6.14, 7.47, 21.27], [10.67, 4.87, 21.3], [3.92, 6.18, 21.26], [10.65, 7.47, 21.27], [3.92, 0.96, 21.3], [6.18, 2.27, 21.27], [3.9, 3.56, 21.27], [8.43, 0.96, 21.3], [1.68, 2.27, 21.27], [8.41, 3.56, 21.27], [7.15, 3.13, 2.21], [9.41, 4.44, 2.21], [7.14, 5.73, 2.22], [2.64, 3.13, 2.21], [4.9, 4.44, 2.21], [11.64, 5.73, 2.22], [9.39, 7.04, 2.21], [7.16, 0.52, 2.22], [4.89, 1.82, 2.22], [4.88, 7.04, 2.21], [2.65, 0.52, 2.21], [9.4, 1.82, 2.22], [8.28, 1.17, 4.46], [1.52, 2.48, 4.46], [8.27, 3.78, 4.46], [3.77, 1.17, 4.46], [6.03, 2.48, 4.47], [3.76, 3.78, 4.46], [10.52, 5.08, 4.45], [3.76, 6.39, 4.46], [10.5, 7.69, 4.48], [6.02, 5.09, 4.46], [8.28, 6.39, 4.47], [6.0, 7.69, 4.46], [4.88, 7.05, 6.69], [2.65, 0.53, 6.74], [9.38, 1.82, 6.73], [9.4, 7.04, 6.72], [7.16, 0.53, 6.74], [4.89, 1.82, 6.73], [2.64, 3.13, 6.68], [4.89, 4.44, 6.74], [11.66, 5.74, 6.68], [7.14, 3.13, 6.69], [9.4, 4.44, 6.74], [7.12, 5.72, 6.74], [5.99, 5.07, 8.88], [7.98, 6.58, 8.99], [5.88, 7.72, 9.01], [10.56, 5.03, 8.87], [12.79, 6.39, 8.94], [10.46, 7.68, 9.01], [3.76, 1.2, 8.88], [6.03, 2.5, 8.95], [3.74, 3.74, 8.98], [8.25, 1.18, 8.89], [1.54, 2.47, 8.94], [8.21, 3.76, 9.02], [2.67, 0.56, 12.46], [4.06, 0.16, 12.48], [3.35, 2.97, 12.46], [4.74, 2.57, 12.45], [4.04, 5.38, 12.45], [5.43, 4.97, 12.43], [5.09, 1.16, 12.47], [6.48, 0.76, 12.47], [5.78, 3.57, 12.44], [7.17, 3.17, 12.46], [6.47, 5.98, 12.45], [7.86, 5.58, 12.51], [7.52, 1.77, 12.44], [8.91, 1.36, 12.43], [8.21, 4.17, 12.49], [9.6, 3.77, 12.5], [8.9, 6.58, 12.54], [10.28, 6.18, 12.54], [9.95, 2.37, 12.46], [2.32, 1.97, 12.46], [10.64, 4.78, 12.52], [3.0, 4.38, 12.48], [11.32, 7.18, 12.49], [12.71, 6.78, 12.46], [0.24, -0.04, 12.44], [6.12, 7.38, 12.45], [9.23, 5.77, 9.98]]}, "notes_on_the_results": {"doubts": ["For C as an interstitial, at the interface: in RPBE+D4, the program warns that its dispersion energy at its lowest form may not compare with other structures'."]}, "run_times": ["r²SCAN+rVV10 stresses of the perfect crystal, for its lattice, in the DFT code (3 atoms): 45 s on 16 vCPUs (AMD EPYC).", "search for forms and paths on the learned potential PET-MAD (125 atoms): 4,268 s on 16 vCPUs (AMD EPYC).", "r²SCAN+rVV10 relaxations of forms, paths and saddles in the DFT code, 15 runs (125 atoms): 19 to 209 s each on one H100.", "force constants on the learned potential PET-MAD, from which DFT's optimiser starts, 13 runs (125 atoms): 46 to 138 s each on 8 vCPUs (AMD EPYC, Intel Xeon).", "search for forms and paths on the learned potential PET-MAD, 24 runs (82 to 125 atoms): 2 to 1,307 s each on 8 vCPUs (AMD EPYC, Intel Xeon).", "r²SCAN+rVV10 single point, with a search for lower electronic states, in the DFT code, 18 runs (81 to 125 atoms): 287 to 780 s each on 8 vCPUs (AMD EPYC, AMD EPYC 9755).", "rev-vdW-DF2 stresses of the perfect crystal, for its lattice, in the DFT code (3 atoms): 36 s on 16 vCPUs (Intel Xeon).", "rev-vdW-DF2 single point, with a search for lower electronic states, in the DFT code, 10 runs (81 to 125 atoms): 119 to 391 s each on 8 vCPUs (AMD EPYC, AMD EPYC 9755, Intel Xeon).", "RPBE+D4 stresses of the perfect crystal, for its lattice, in the DFT code (3 atoms): 41 s on 16 vCPUs (AMD EPYC).", "RPBE+D4 single point, with a search for lower electronic states, in the DFT code, 8 runs (81 to 125 atoms): 188 to 263 s each on 8 vCPUs (AMD EPYC, AMD EPYC 9755).", "r²SCAN+rVV10 relaxations of forms, paths and saddles in the DFT code, 15 runs (82 atoms): 59 to 2,036 s each on 8 vCPUs (AMD EPYC, AMD EPYC 9755, Intel Xeon, Intel Xeon 6975P-C).", "r²SCAN relaxation (82 atoms): 51 s on 8 vCPUs (AMD EPYC).", "r²SCAN single point, with a search for lower electronic states, in the DFT code, 2 runs (81 to 82 atoms): 231 to 264 s each on 8 vCPUs (AMD EPYC).", "PBEsol stresses of the perfect crystal, for its lattice, in the DFT code (3 atoms): 20 s on 16 vCPUs (AMD EPYC).", "PBEsol single point, with a search for lower electronic states, in the DFT code, 2 runs (81 to 82 atoms): 141 to 161 s each on 8 vCPUs (AMD EPYC, Intel Xeon).", "RPBE stresses of the perfect crystal, for its lattice, in the DFT code (3 atoms): 19 s on 16 vCPUs (AMD EPYC).", "RPBE single point, with a search for lower electronic states, in the DFT code, 2 runs (81 to 82 atoms): 186 to 194 s each on 8 vCPUs (AMD EPYC, Intel Xeon).", "r²SCAN relaxation, 2 runs (433 atoms): 17 to 21 s each on one H100.", "r²SCAN single point, with a search for lower electronic states, in the DFT code, 3 runs (432 to 433 atoms): 51 to 92 s each on one H100.", "PBEsol single point, with a search for lower electronic states, in the DFT code, 3 runs (432 to 433 atoms): 25 to 34 s each on one H100.", "RPBE single point, with a search for lower electronic states, in the DFT code, 3 runs (432 to 433 atoms): 22 to 35 s each on one H100.", "rev-vdW-DF2 single point, with a search for lower electronic states, in the DFT code, 3 runs (432 to 433 atoms): 28 to 34 s each on one H100."]}